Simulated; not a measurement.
{"property": "nucleation of a metal on a surface: a small cluster, flat against heaped", "metal": "Re", "atoms": 2, "substrate": "monolayer 1T-HfS₂", "series": ["Re clusters on monolayer 1T-HfS₂, by the number of atoms", "Clusters of 2 atoms on monolayer 1T-HfS₂, by the metal", "Clusters of 2 Re atoms, by the substrate"], "slab": "It's one free-standing layer. Its cell has 48 atoms.", "method": "Plane-wave PAW DFT, with a dipole correction, a 2×2 k-mesh and 0.03 eV of Gaussian smearing, from which the energies are extrapolated to none. r²SCAN+rVV10 (cutoff 450 eV) chose the structures. PBEsol (420 eV) and rev-vdW-DF2 (420 eV) relaxed those again wherever they give a value, with no wider search. Each of these has its own lattice constant. HSE06+D3(BJ) (420 eV) gives single points on r²SCAN+rVV10's structures. In the DFT code each final energy had a search for lower electronic states with collinear spins, which doesn't try every magnetic order. There is no spin–orbit, zero-point or thermal term, and no vibrations were calculated. The free atom is in each method's lowest state, which needn't be the real atom's.", "search": "The learned potentials PET-MAD-S v1.6.0 and PET-OMat-S v1.0.0 (with D3) and a third one relaxed 350 random, grown and altered starts, and any that split or came within 4.3 Å of its periodic image was dropped. r²SCAN+rVV10 at 450 eV on a 1×1 k-mesh shifted off Γ began to relax 20 of their low structures, and went on with 8, of which 3 had the full settings. A potential also chose some of the relaxations' steps, but every structure here ends on DFT's own forces (at most 0.06 eV/Å, or 0.08 in the other relaxed methods).", "definitions": "A cluster is heaped if an atom sits on top of others, or stands over 1.2 Å above one and clearly further from the slab, so an upright one counts. Any other is called flat, and can be tilted, puckered or even three-dimensional. Either may be a saddle. One under which a bond of the slab has parted counts apart, as reacted. Reactions, alloying and defects weren't searched for. But for their difference, the energies are of the lower of flat and heaped, and a positive binding is a gain.", "known_errors": "This method missed our own marks against measurements. In r²SCAN+rVV10, dimers' binding on metals had a median error of 47% (0.09 eV; always guessing the measured median gives 34%), too strong in 6 of 14, with the right sign in 10 of 11 changes over 0.1 eV. Lone atoms' binding, nearly all on metals, had a median error of 26% (0.53 eV; always guessing the measured median gives 15%), too strong in 21 of 26, with the right sign in 48 of 62 changes over 0.1 eV. Whether the flat cluster of six is the lower gave the observed wetting in 50 of 59 pairs, and wrongly said 'wets' in 9 and 'does not wet' in 0, while guessing that metals alone are wetted gets 50. No nitride, silica or passivated face was among these. A search of twice the effort from another seed, on 25 random pairs of this sort, ended over 0.1 eV lower for 8 of 129 structures and as much higher for 1 (by at most 1.2 eV, or 11% of that one's binding against free atoms). It found 6 forms that the first hadn't, and missed 3. With a denser mesh (and a metal one layer thicker) or a wider sheet, the binding per atom of 12 clusters of four against free atoms moved by at most 0.09 eV (2%). Heaped less flat moved by at most 0.11 eV (10% of its mean size), but for one case whose new search missed the lowest heap, by 2.0 eV.", "doubts": ["Some of these results are doubtful; see the notes after them."], "note": "Its flat form's atoms differ in height by 1.1 Å, so that form isn't a level layer.", "energies_eV": {"heaped less flat, for the whole cluster (positive if flat is lower)": {"r²SCAN+rVV10": -0.13, "HSE06+D3(BJ)": 0.04}, "binding per atom, against lone adatoms": {"r²SCAN+rVV10": -0.16, "PBEsol": -0.56, "rev-vdW-DF2": -0.25, "HSE06+D3(BJ)": -0.13}, "binding of the last atom, against a lone adatom": {"r²SCAN+rVV10": -0.33, "PBEsol": -1.11, "rev-vdW-DF2": -0.49, "HSE06+D3(BJ)": -0.26}, "energy per atom over the bulk metal": {"r²SCAN+rVV10": 4.28, "PBEsol": 4.18, "rev-vdW-DF2": 4.05}, "binding per atom, against free atoms": {"r²SCAN+rVV10": 3.68, "PBEsol": 4.61, "rev-vdW-DF2": 4.04, "HSE06+D3(BJ)": 3.42}}, "agreement_on_the_sign": {"heaped less flat, for the whole cluster (positive if flat is lower)": "too close to tell, as a value is within 0.05 eV of zero", "binding per atom, against lone adatoms": "all 4 methods agree"}, "changes_of_form": ["In PBEsol the flat cluster reacted with the surface.", "In rev-vdW-DF2 the flat cluster reacted with the surface.", "The methods' values for the flat cluster are of unlike magnetic states, whose atoms' moments sum to 3.2 μB in r²SCAN+rVV10, 0.0 μB in PBEsol, 0.0 μB in rev-vdW-DF2 and 3.2 μB in HSE06+D3(BJ)."], "reacted_over_the_lowest_intact_in_r²SCAN+rVV10_eV": -2.32, "structures_in_r²SCAN+rVV10": {"surface_cell_ang": [[14.53, 0.0], [7.27, 12.59]], "flat": {"shape": "a line", "raised_atoms": 0, "distances_between_neighbours_ang": [2.47], "each_atom's_nearest_in_the_slab_ang": ["S 2.29, S 2.33, S 2.42", "S 2.48, S 2.63"], "heights_over_the_clean_slab's_highest_atom_but_H_ang": [0.68, 1.74], "largest_move_of_a_slab_atom_but_H_ang": 0.29, "bader_charge_e": 0.69, "atoms'_Hirshfeld_moments_muB": [-0.7, 3.8], "moment_of_the_cell_muB": 4.0, "highest_filled_and_lowest_empty_level_on_the_mesh_from_the_vacuum_eV": [-5.14, -4.72], "binding_within_the_cluster_lifted_off_and_frozen_eV": 2.07, "binding_of_that_frozen_cluster_to_the_slab_eV": 5.17, "distance_to_its_periodic_image_ang": 12.5, "atoms_from_its_middle_ang": ["Re 0.81 -0.76 -0.53", "Re -0.81 0.76 0.53"], "nearest_slab_atoms_ang": ["S -0.91 -2.13 -1.16", "S 1.11 1.47 -1.12", "S 2.84 -1.97 -1.10", "S -2.61 1.23 -1.12", "Hf -0.72 0.11 -2.63", "Hf 2.76 0.14 -2.59", "Hf 1.00 -2.97 -2.63"]}, "heaped": {"shape": "a line", "raised_atoms": 1, "distances_between_neighbours_ang": [2.19], "each_atom's_nearest_in_the_slab_ang": ["S 3.72", "S 2.33, S 2.33, S 2.34"], "heights_over_the_clean_slab's_highest_atom_but_H_ang": [3.04, 0.85], "largest_move_of_a_slab_atom_but_H_ang": 0.12, "bader_charge_e": 0.61, "atoms'_Hirshfeld_moments_muB": [2.7, -0.5], "moment_of_the_cell_muB": 2.0, "highest_filled_and_lowest_empty_level_on_the_mesh_from_the_vacuum_eV": [-5.2, -4.68], "binding_within_the_cluster_lifted_off_and_frozen_eV": 2.88, "binding_of_that_frozen_cluster_to_the_slab_eV": 4.49, "distance_to_its_periodic_image_ang": 14.5, "atoms_from_its_middle_ang": ["Re 0.00 0.00 1.10", "Re 0.00 0.00 -1.10"], "nearest_slab_atoms_ang": ["S 0.00 2.19 -1.91", "S 1.89 -1.10 -1.91", "S -1.90 -1.10 -1.91", "Hf 1.85 1.07 -3.31", "Hf 0.00 -2.14 -3.31", "Hf -1.85 1.07 -3.31"]}, "reacted": {"shape": "a line", "distances_between_neighbours_ang": [2.58], "each_atom's_nearest_in_the_slab_ang": ["S 2.29, S 2.35, S 2.42", "S 2.23, S 2.42, S 2.55"], "heights_over_the_clean_slab's_highest_atom_but_H_ang": [0.44, -0.17], "slab_bonds_parted": {"Hf–S": 3}, "largest_move_of_a_slab_atom_but_H_ang": 1.65, "bader_charge_e": 0.51, "atoms'_Hirshfeld_moments_muB": [0.0, 0.0], "moment_of_the_cell_muB": 0.0, "highest_filled_and_lowest_empty_level_on_the_mesh_from_the_vacuum_eV": [-5.51, -4.95], "distance_to_its_periodic_image_ang": 12.1, "atoms_from_its_middle_ang": ["Re 1.25 0.14 0.31", "Re -1.25 -0.14 -0.31"], "nearest_slab_atoms_ang": ["S -0.30 -1.06 1.49", "S 1.78 2.38 -0.19", "S -1.79 2.21 -0.23", "S 3.44 -0.81 -0.07", "S -3.66 -0.95 -0.15", "S -1.85 0.17 -2.82", "Hf 0.19 1.40 -1.92", "Hf 1.58 -1.72 -1.62", "Hf -2.07 -2.19 -1.92", "Hf -3.77 1.22 -1.51", "Hf 3.55 1.23 -1.62"]}}, "states_in_HSE06+D3(BJ)": {"flat": {"moment_of_the_cell_muB": 4.0, "highest_filled_and_lowest_empty_level_on_the_mesh_from_the_vacuum_eV": [-5.24, -4.49]}, "heaped": {"moment_of_the_cell_muB": 2.0, "highest_filled_and_lowest_empty_level_on_the_mesh_from_the_vacuum_eV": [-5.33, -4.52]}, "clean slab": {"band_edges_from_the_vacuum_on_a_3x3_mesh_through_Gamma_eV": [-7.02, -4.89]}, "D3's_part_of_heaped_less_flat_which_can_jump_with_coordination_eV": 0.21}, "lone_adatom": {"binding_against_the_free_atom_eV": {"r²SCAN+rVV10": 3.85, "PBEsol": 5.17, "rev-vdW-DF2": 4.28, "HSE06+D3(BJ)": 3.55}, "in_r²SCAN+rVV10": {"each_atom's_nearest_in_the_slab_ang": ["S 2.28, S 2.29, S 2.29"], "heights_over_the_clean_slab's_highest_atom_but_H_ang": [0.59], "largest_move_of_a_slab_atom_but_H_ang": 0.22, "bader_charge_e": 0.37, "atoms'_Hirshfeld_moments_muB": [0.8], "moment_of_the_cell_muB": 1.0, "highest_filled_and_lowest_empty_level_on_the_mesh_from_the_vacuum_eV": [-5.4, -5.22]}}, "free_atom's_unpaired_electrons": {"r²SCAN+rVV10": 5.0, "PBEsol": 5.0, "rev-vdW-DF2": 5.0, "HSE06+D3(BJ)": 5.0}, "bulk_metal_cohesive_energy_eV": {"r²SCAN+rVV10": 7.96, "PBEsol": 8.79, "rev-vdW-DF2": 8.08}, "clean_slab_in_r²SCAN+rVV10": {"band_edges_from_the_vacuum_on_a_3x3_mesh_through_Gamma_eV": [-6.71, -5.08]}, "notes_on_the_results": {"doubts": ["With 2 Re a reacted structure lies lower in r²SCAN+rVV10, so the intact ones that the energies use are only metastable."]}, "run_times": ["relaxations with a learned potential, and not DFT, 6 runs (49 to 50 atoms): 1 to 7 s each on one shared H100.", "search for a cluster's structures on the learned potential PET-MAD-S v1.6.0, 2 runs (49 to 50 atoms): 98 to 139 s each on 8 vCPUs (AMD EPYC, Intel Xeon).", "search for a cluster's structures on the learned potential PET-OMat-S v1.0.0, 2 runs (49 to 50 atoms): 78 to 261 s each on 8 vCPUs (AMD EPYC, Intel Xeon).", "r²SCAN+rVV10 points of a first look at a cluster, in the DFT code, 8 runs (49 to 50 atoms): 13 to 17 s each on one H100.", "r²SCAN+rVV10 points of a first look at a cluster (first steps chosen on PET-MAD-S v1.6.0, corrected to them), in the DFT code, 8 runs (49 to 50 atoms): 20 to 25 s each on one H100.", "r²SCAN+rVV10 points of a first look at a cluster (first steps chosen on PET-OMat-S v1.0.0, corrected to them), in the DFT code, 11 runs (49 to 50 atoms): 19 to 26 s each on one H100.", "r²SCAN+rVV10 points that relax a cluster (first steps chosen on PET-OMat-S v1.0.0, corrected to them), in the DFT code, 6 runs (49 to 50 atoms): 20 to 37 s each on one H100.", "r²SCAN+rVV10 points that relax a cluster (first steps chosen on PET-MAD-S v1.6.0, corrected to them), in the DFT code, 2 runs (50 atoms): 20 to 32 s each on one H100.", "r²SCAN+rVV10 points that relax a cluster, in the DFT code, 2 runs (50 atoms): 9 to 11 s each on one H100.", "r²SCAN+rVV10 points that relax a cluster, with the search for lower states (first steps chosen on PET-OMat-S v1.0.0, corrected to them), in the DFT code, 3 runs (49 to 50 atoms): 32 to 38 s each on one H100.", "r²SCAN+rVV10 points that relax a cluster, with the search for lower states, in the DFT code (50 atoms): 22 s on one H100.", "PBEsol points that relax a cluster, with the search for lower states (first steps chosen on PET-OMat-S v1.0.0, corrected to them), in the DFT code, 2 runs (49 to 50 atoms): 26 to 43 s each on one H100.", "rev-vdW-DF2 points that relax a cluster, with the search for lower states (first steps chosen on PET-OMat-S v1.0.0, corrected to them), in the DFT code, 2 runs (49 to 50 atoms): 35 to 48 s each on one H100.", "HSE06+D3(BJ) single point of a cluster on its slab, with the search for lower states, in the DFT code, 3 runs (49 to 50 atoms): 41 to 68 s each on one H100.", "r²SCAN+rVV10 single points of a cluster lifted off its slab, with the search for lower states, in the DFT code, 2 runs (2 atoms): 16 s each on one H100.", "PBEsol points that relax a cluster, with the search for lower states, in the DFT code (50 atoms): 20 s on one H100.", "rev-vdW-DF2 points that relax a cluster, with the search for lower states, in the DFT code (50 atoms): 22 s on one H100.", "r²SCAN+rVV10 scan of a sheet's lattice constant in the DFT code (3 atoms): 15 s on 8 vCPUs (AMD EPYC).", "r²SCAN+rVV10 relaxation of a clean slab (48 atoms): 117 s on 16 vCPUs (AMD EPYC).", "test of whether clusters break a slab's bonds, on the learned potential PET-MAD-S v1.6.0 (52 atoms): 58 s on 4 vCPUs (Intel Xeon).", "test of whether clusters break a slab's bonds, on the learned potential PET-OMat-S v1.0.0 (52 atoms): 83 s on 4 vCPUs (AMD EPYC).", "drawing of a cluster's random starts, 14 runs (49 to 54 atoms): 2 to 5 s each on 4 vCPUs (AMD EPYC, Intel Xeon).", "PBEsol scan of a sheet's lattice constant in the DFT code (3 atoms): 12 s on 8 vCPUs (AMD EPYC).", "PBEsol relaxation of a clean slab, 2 runs (48 atoms): 10 to 64 s each on 16 vCPUs (AMD EPYC).", "rev-vdW-DF2 scan of a sheet's lattice constant in the DFT code (3 atoms): 22 s on 8 vCPUs (AMD EPYC).", "rev-vdW-DF2 relaxation of a clean slab, 2 runs (48 atoms): 16 to 144 s each on 16 vCPUs (AMD EPYC).", "r²SCAN+rVV10 single point of a clean slab, with the search for lower states, in the DFT code (48 atoms): 104 s on 16 vCPUs (AMD EPYC).", "r²SCAN+rVV10 states of a free atom in the DFT code (1 atoms): 34 s on 8 vCPUs (AMD EPYC).", "r²SCAN+rVV10 relaxation of a bulk metal in the DFT code (2 atoms): 15 s on 8 vCPUs (AMD EPYC).", "r²SCAN+rVV10 single point of a clean slab, for its band edges, in the DFT code (48 atoms): 10 s on one H200.", "PBEsol single point of a clean slab, with the search for lower states, in the DFT code (48 atoms): 49 s on 16 vCPUs (AMD EPYC).", "PBEsol states of a free atom in the DFT code (1 atoms): 11 s on 8 vCPUs (AMD EPYC).", "PBEsol relaxation of a bulk metal in the DFT code (2 atoms): 9 s on 8 vCPUs (AMD EPYC).", "rev-vdW-DF2 single point of a clean slab, with the search for lower states, in the DFT code (48 atoms): 61 s on 16 vCPUs (AMD EPYC).", "rev-vdW-DF2 states of a free atom in the DFT code (1 atoms): 17 s on 8 vCPUs (AMD EPYC).", "rev-vdW-DF2 relaxation of a bulk metal in the DFT code (2 atoms): 11 s on 8 vCPUs (AMD EPYC).", "HSE06+D3(BJ) single point of a clean slab, with the search for lower states, in the DFT code (48 atoms): 37 s on one H200.", "HSE06+D3(BJ) states of a free atom in the DFT code (1 atoms): 40 s on 8 vCPUs (AMD EPYC 9755).", "HSE06+D3(BJ) single point of a clean slab, for its band edges, in the DFT code (48 atoms): 12 s on one H200."]}